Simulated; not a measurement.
{"film": "amorphous In–Ga–Zn oxide (In:Ga:Zn = 2:1:3)", "defect": "one added F", "series": "Added F atoms in amorphous In–Ga–Zn oxide (In:Ga:Zn = 2:1:3), from site to site", "method": "Plane-wave PAW DFT in our DFT code, at the one k-point (¼, ¼, ¼) and at the film's own fixed lattice. r²SCAN found the structures, with the middle of a smooth cutoff at 330 eV in the searches and then at 540 eV. HSE06, DD-PBE0 and HISS are single points at those structures, at 510 eV. DD-PBE0 has 1/ε∞ = 0.26 of exact exchange, by the film's calculated ε∞, and HISS is a double range-separated hybrid. An even number of electrons was relaxed without spin, and then tested for a lower magnetic state in r²SCAN, but not in the hybrids. \"HSE06, relaxed\" is no single point, but has each structure converged again in HSE06. At each charge DFT relaxed starting structures about the site. Where a first round of those gave a form of the wanted sort, with an even number of electrons, a learned potential proposed more. The lowest form of that sort was taken, which needn't be the lowest in the cell. Where hops were searched, it then settled, step by step, into any lower minimum that it reaches with its charge kept, either over less than 0.2 eV or, if that minimum is no hop away, by a way no higher than its lowest hop. The film wasn't annealed about it. Only the ion F⁻ was searched, between the film's atoms or in the place of an O that it pushes out. The first starts lay within about 3.5 Å of the chosen O, and were followed wherever they relaxed to. A hop moves the defect by over 1.5 Å, or changes which anions are bonded to each other. It keeps its charge all the way, and in r²SCAN has a barrier back of at least 0.15 eV. Ways on which the charge leaves for a band weren't aimed at, and don't count. A move of under 2.5 Å counts only if the ion both loses a metal and gains one. Changing places with an O was hardly searched. A hop may only cross the void that it's in, and leaving that can take several times as much, so the lowest doesn't show how mobile it is. A hop's barrier is r²SCAN's highest saddle over the start, with no zero-point energy or correction for images. Where it has several, those within 0.1 eV of that one were tested too, and some lower ones, as where its prefactor is large. Its rate adds the waiting time over any of them that lengthens the wait by a quarter or more in some method. An untested one may still be the slowest. A rate is along that one way, and counts no time in any minimum but the start. A hop's end may fall further. A single hop may be undone, so these aren't the activation energies of diffusion. Climbing-image nudged elastic bands (NEBs) ran towards the likeliest neighbouring minima. A saddle was sought at each hump, and any that converged was relaxed down both sides, until saddles, or NEBs with no hump, joined the two ends, or a few rounds had run. The lowest hops found are given, with each sort of end in turn. Rates are from harmonic transition-state theory with quantum modes and no thermal expansion, times Skodje and Truhlar's tunnelling factor for a parabolic barrier. A prefactor is one saddle's rate divided by exp(−barrier/kT), so it includes the zero-point energy, which the barrier leaves out. Every method's rate has r²SCAN's prefactor, in which any other mode within 15 cm⁻¹ of zero counts as 15. The modes are the whole cell's, at the lower cutoff. Structures and charges are r²SCAN's. A way that was still unjoined after a few rounds of NEBs was dropped, unless those put it under every joined hop, in which case more were run. In, Ga and Zn count as bonded to O, F or N within 2.65, 2.35 and 2.5 Å, and to Cl within 0.35 more. Two anions are bonded within 2.1 Å, or 2.3 with Cl. A metal's count of O leaves out an added O₂. Its bond to O is broken or made if it passes that length by 0.15 Å on both sides.", "film's_making": "The film is modelled by 7 cubic, periodic and stoichiometric cells of 162 atoms, with no surface and no hydrogen of their own. A learned potential cooled each from a melt, at 10 K/ps from 1,900 to 700 K, at no pressure. 3 more of this film's cells were dropped for beginning to crystallise. r²SCAN relaxed the cells to zero pressure, though a cube keeps a shear stress of about 1 GPa, and aged them: it put a vacancy (neutral, and +2) or a proton at each O, or a hydride beside each metal atom, relaxed, undid that and relaxed again, and kept any form that was over 0.04 eV lower with no O–O or metal–metal bond. A wider search can still find lower ones. A sputtered or ALD film isn't made so, and its structure may differ.", "known_errors": "At 14 sites of seven such defects in two compositions, r²SCAN's search was repeated with about twice the starts and paths. Two, of F and Cl in an O's place, found lower starts and hadn't ended. Of the others' 14 lowest barriers, eight stayed within 0.05 eV, and six fell, by 3 to 23%, so a lower hop is often missed. Converged again in cells four times as large, in r²SCAN at the lower cutoff, 13 barriers moved by 0.06 eV (root mean square; 4% of their mean), and one of them by about 20%. Another, which moves 26 atoms, didn't converge there. At the same structures, 94 r²SCAN barriers, none of them O₂'s, differed in VASP by 0.05 eV (root mean square; 4% of their mean), and the oxide ion's by 9%. Against the RPA at the same structures, 131 barriers of F, Cl, N₂ and the oxide ion differed by 8% in r²SCAN, 4% in HSE06, 5% in DD-PBE0 and 14% in HISS (root mean squares, over their mean of 1.3 eV). These defects' prefactors weren't tested, and nor was the harmonic approximation.", "lab_check": "We know of no measured barrier or rate that is surely this defect's, so these values are unchecked.", "cell": {"atoms": "In24 Ga12 Zn36 O90", "side_Å": 12.56, "film's_density_g/cm³": 6.06}, "site": "cell 6, site 119, an O that was chosen at random, apart from its cell's others", "charges": [{"charge": "−1", "start": {"it_is": "a fluoride ion", "its_anions": [{"atom": "F", "its_metals_(and_how_many_O_each_has)": "Zn at 1.99 Å (3 O), Zn at 2.00 Å (4 O), Zn at 2.34 Å (4 O), Zn at 2.36 Å (5 O)", "Bader_charge_e": -0.8}]}, "search": "21 relaxations at neighbouring places, 27 NEBs and 21 saddles, some of which may be the same", "hops": [{"hop": "F moves to another place", "its_move_Å": 3.16, "its_metals": {"kept": "Zn", "lost": "Zn3", "gained": "InGa"}, "saddles_on_the_way": 3, "film's_change": {"furthest_move": "F by 3.16 Å", "move_over_0.5_Å": "1 F, 6 O, 2 Zn, 1 In and 1 Ga", "bonds_broken": "2 In–O, 1 Ga–O and 3 Zn–O", "bonds_made": "2 In–O and 2 Zn–O"}, "saddle": {"its_unstable_mode_moves_most": "F", "its_anions": [{"atom": "F", "its_metals_(and_how_many_O_each_has)": "Zn at 1.91 Å (3 O), In at 2.12 Å (4 O)", "Bader_charge_e": -0.8}], "atoms_within_3.5_Å_of_the_moving_F_xyz": "F 0.00 0.00 0.00; Zn -1.37 0.35 -1.28; In 0.99 0.09 1.87; O -0.20 -1.28 -2.02; O 0.34 2.04 1.30; O 1.34 -1.85 1.17; Zn 0.04 -2.56 -0.36; O -1.37 2.26 -1.29; O -0.81 -0.05 2.88; O -1.47 -2.48 0.82; Ga 1.49 -0.70 -2.53; Zn 0.18 3.01 -0.36; Zn -1.48 1.77 1.98; O 2.87 -0.39 -1.32; Zn 3.02 -1.39 0.47; O -3.14 -0.34 -1.23; Zn -3.16 -1.27 0.49", "imaginary_wavenumber_cm⁻¹": 99}, "end": {"it_is": "a fluoride ion", "its_anions": [{"atom": "F", "its_metals_(and_how_many_O_each_has)": "Ga at 2.14 Å (4 O), Zn at 2.18 Å (3 O), In at 2.33 Å (4 O)", "Bader_charge_e": -0.81}]}, "end_over_the_start_eV": {"r²SCAN": 0.63, "HSE06": 0.57, "DD-PBE0": 0.57, "HISS": 0.48, "HSE06, relaxed": 0.58}, "barrier_eV": {"r²SCAN": 0.97, "HSE06": 0.85, "DD-PBE0": 0.85, "HISS": 0.69, "HSE06, relaxed": 0.86}, "barrier's_range_across_methods": {"eV": 0.27, "percent_of_their_mean": 32}, "zero-point_change_eV": 0.04, "rates": {"100 °C": {"prefactor_THz": 3.8, "log10_of_the_rate_per_second": {"r²SCAN": -0.5, "HSE06": 1.1, "DD-PBE0": 1.1, "HISS": 3.2, "HSE06, relaxed": 1.0}, "range_in_decades": 3.7}, "250 °C": {"prefactor_THz": 5.2, "log10_of_the_rate_per_second": {"r²SCAN": 3.4, "HSE06": 4.5, "DD-PBE0": 4.6, "HISS": 6.0, "HSE06, relaxed": 4.4}, "range_in_decades": 2.6}, "400 °C": {"prefactor_THz": 6.0, "log10_of_the_rate_per_second": {"r²SCAN": 5.5, "HSE06": 6.4, "DD-PBE0": 6.4, "HISS": 7.6, "HSE06, relaxed": 6.3}, "range_in_decades": 2.0}}}, {"hop": "F moves to another place", "its_move_Å": 4.33, "its_metals": {"kept": "none", "lost": "Zn4", "gained": "GaZn2"}, "saddles_on_the_way": 2, "film's_change": {"furthest_move": "F by 4.33 Å", "move_over_0.5_Å": "1 F, 4 O, 3 Zn and 1 In", "bonds_broken": "2 In–O, 1 Ga–O and 2 Zn–O", "bonds_made": "3 In–O and 3 Zn–O"}, "saddle": {"its_unstable_mode_moves_most": "O", "its_anions": [{"atom": "F", "its_metals_(and_how_many_O_each_has)": "Ga at 1.97 Å (4 O), Zn at 2.05 Å (5 O), Zn at 2.06 Å (4 O), Zn at 2.42 Å (4 O)", "Bader_charge_e": -0.8}], "moving_O's_metals": "Zn at 1.93 Å (4 O), In at 2.07 Å (5 O), In at 2.22 Å (6 O), Zn at 2.49 Å (5 O)", "atoms_within_3.5_Å_of_the_moving_O_xyz": "O 0.00 0.00 0.00; Zn 0.65 -0.90 1.57; In -0.49 2.01 -0.04; In -2.07 -0.77 0.23; F 1.37 0.34 -1.87; Zn 2.38 0.69 -0.13; O 0.73 -2.52 0.55; O -1.29 -0.67 2.31; O -2.51 1.29 0.17; O 0.24 2.08 1.96; Zn 0.96 -2.36 -1.47; O -2.01 -1.09 -2.11; O 1.44 2.63 -0.98; O -0.64 1.68 -2.66; Zn -0.55 -0.39 -3.16; O 3.12 -1.00 0.88", "imaginary_wavenumber_cm⁻¹": 70}, "end": {"it_is": "a fluoride ion", "its_anions": [{"atom": "F", "its_metals_(and_how_many_O_each_has)": "Ga at 1.91 Å (4 O), Zn at 1.99 Å (3 O), Zn at 2.23 Å (4 O)", "Bader_charge_e": -0.79}]}, "end_over_the_start_eV": {"r²SCAN": 0.35, "HSE06": 0.27, "DD-PBE0": 0.27, "HISS": 0.19, "HSE06, relaxed": 0.28}, "barrier_eV": {"r²SCAN": 1.47, "HSE06": 1.45, "DD-PBE0": 1.45, "HISS": 1.48, "HSE06, relaxed": 1.44}, "barrier's_range_across_methods": {"eV": 0.04, "percent_of_their_mean": 3}, "zero-point_change_eV": -0.01, "rates": {"100 °C": {"prefactor_THz": 17.0, "log10_of_the_rate_per_second": {"r²SCAN": -6.6, "HSE06": -6.3, "DD-PBE0": -6.4, "HISS": -6.8, "HSE06, relaxed": -6.3}, "range_in_decades": 0.5}, "250 °C": {"prefactor_THz": 18.0, "log10_of_the_rate_per_second": {"r²SCAN": -0.9, "HSE06": -0.7, "DD-PBE0": -0.7, "HISS": -1.0, "HSE06, relaxed": -0.7}, "range_in_decades": 0.4}, "400 °C": {"prefactor_THz": 18.0, "log10_of_the_rate_per_second": {"r²SCAN": 2.3, "HSE06": 2.4, "DD-PBE0": 2.4, "HISS": 2.1, "HSE06, relaxed": 2.4}, "range_in_decades": 0.3}}}], "barriers_of_the_other_hops_that_were_found,_in_r²SCAN_at_the_lower_cutoff_eV": [1.49, 1.65, 1.76, 1.9, 1.98]}], "note_on_the_runs": "A run of rough relaxations has up to four, with the time of all and the steps of the longest.", "run_times": ["rough r²SCAN relaxations of a search, in our DFT code, 6 runs (163 atoms): 191 to 1,062 s each on 4 vCPUs (AMD EPYC, AMD EPYC 9755, Intel Xeon).", "rough r²SCAN bands, with their saddles and descents, in our DFT code, 27 runs (163 atoms): 205 to 3,160 s each on 4 vCPUs (AMD EPYC, AMD EPYC 9755, Intel Xeon).", "r²SCAN saddle search and single point, in our DFT code, 2 runs (163 atoms): 320 to 630 s each on 8 vCPUs (AMD EPYC 9755, Intel Xeon).", "single points in HSE06, DD-PBE0, HISS, with the search for lower states, in our DFT code, 4 runs (163 atoms): 40 to 54 s each on one H100.", "HSE06 saddle search and single point, in our DFT code, 2 runs (163 atoms): 27 to 40 s each on one H100.", "r²SCAN relaxation and single point, in our DFT code, 2 runs (163 atoms): 156 to 197 s each on 8 vCPUs (AMD EPYC, AMD EPYC 9755).", "HSE06 relaxation and single point, in our DFT code, 2 runs (163 atoms): 22 to 29 s each on one H100.", "the whole cell's rough r²SCAN force constants, by finite differences, in our DFT code, 3 runs (163 atoms): 186 to 209 s each on one H100."]}